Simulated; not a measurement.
{"series": "The size of Zr on a site of Al in crystals with a gap, at the charge +1", "what_changes": "the host", "about": "These values are gathered from the members' own records, and the series may have further members that aren't given here. A pair of members is compared in the methods that have both. The methods disagree on it if two put it in opposite orders, each by more than any stated margin, and it's otherwise too close to tell if one is within that margin. Signs are counted likewise. A percentage is null where the mean size is within the margin. Agreement between methods doesn't show that they're right.", "quantities": [{"quantity": "the relaxation volume with the Fermi level tied to the conduction band's edge, in Å³", "methods_and_checks": ["Plane-wave PAW DFT, from supercells' stresses, with each method on its own lattice. Against measurements, and as a share of their mean size, HSE06 missed the volumes of 12 dopants in Si, Ge, GaAs and diamond by 20% on average, the pressure shifts of 16 levels in Si, Ge, GaAs and InP by 19%, and the traceless dipoles of 6 defects in Si and diamond by 26%, with every clear sign right. Most of those levels' shifts are largely the band's own. No other host was checked, and so no oxide or nitride."], "members": [{"member": "wurtzite AlN", "HSE06": 15.4, "DD-r²SCAN": 15.5, "r²SCAN": 15.5}, {"member": "α-Al2O3", "HSE06": 18.6, "DD-r²SCAN": 18.4, "r²SCAN": 18.5}], "agreement": {"margin": 0.7, "all methods": {"on_each_member's_sign": {"agree": 2, "disagree": 0}, "on_each_pair's_order": {"agree": 1, "disagree": 0}}, "DD-r²SCAN against HSE06": {"on_each_member's_sign": {"agree": 2, "disagree": 0}, "on_each_pair's_order": {"agree": 1, "disagree": 0}, "mean_difference": -0.05, "mean_absolute_difference_as_percent_of_the_mean_size": 0.9, "mean_absolute_difference_in_changes_between_members_as_percent_of_their_mean_size": 9.4}, "r²SCAN against HSE06": {"on_each_member's_sign": {"agree": 2, "disagree": 0}, "on_each_pair's_order": {"agree": 1, "disagree": 0}, "mean_difference": 0.0, "mean_absolute_difference_as_percent_of_the_mean_size": 0.6, "mean_absolute_difference_in_changes_between_members_as_percent_of_their_mean_size": 6.3}}}]}